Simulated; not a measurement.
{"series": "The 180° wall on (010), with the tetragonal pattern kept and the polar layers in register, moving so that the threefold oxygens pass through the cations' plane, into the next tetrahedron along c, in crystals of the fluorite family on their own lattices", "what_changes": "the crystal", "about": "These values are gathered from the members' own records, and the series may have further members that aren't given here. A pair of members is compared in the methods that have both. The methods disagree on it if two put it in opposite orders, each by more than any stated margin, and it's otherwise too close to tell if one is within that margin. Signs are counted likewise. A percentage is null where the mean size is within the margin. Agreement between methods doesn't show that they're right.", "quantities": [{"quantity": "the wall's energy, in mJ/m²", "methods_and_checks": ["Plane-wave PAW DFT at 0 K in the DFT code. r²SCAN+rVV10, r²SCAN and PBEsol each have their own structures, and the LDA and HSE06 are single points on the first's, scaled to their own lattices. No directly measured wall energy was found to check these against."], "members": [{"member": "HfO₂", "r²SCAN+rVV10": 420.1, "r²SCAN": 387.0, "PBEsol": 394.4, "LDA": 440.5, "HSE06": 372.7}, {"member": "Hf₀.₅Zr₀.₅O₂ (ordered, in planes that alternate along c)", "r²SCAN+rVV10": 368.6, "r²SCAN": 337.5, "PBEsol": 351.3, "LDA": 394.5, "HSE06": 329.1}, {"member": "ZrO₂", "note": "PET-MAD put a barred structure 13 mJ/m² (4%) below this form, so the wall may be only metastable.", "r²SCAN+rVV10": 308.9, "r²SCAN": 291.5, "PBEsol": 297.5, "LDA": 307.7, "HSE06": 289.3}], "agreement": {"margin": 2.0, "all methods": {"on_each_member's_sign": {"agree": 3, "disagree": 0}, "on_each_pair's_order": {"agree": 3, "disagree": 0}}, "r²SCAN against r²SCAN+rVV10": {"on_each_member's_sign": {"agree": 3, "disagree": 0}, "on_each_pair's_order": {"agree": 3, "disagree": 0}, "mean_difference": -27.2, "mean_absolute_difference_as_percent_of_the_mean_size": 7.4, "mean_absolute_difference_in_changes_between_members_as_percent_of_their_mean_size": 14.1}, "PBEsol against r²SCAN+rVV10": {"on_each_member's_sign": {"agree": 3, "disagree": 0}, "on_each_pair's_order": {"agree": 3, "disagree": 0}, "mean_difference": -18.1, "mean_absolute_difference_as_percent_of_the_mean_size": 5.0, "mean_absolute_difference_in_changes_between_members_as_percent_of_their_mean_size": 12.9}, "LDA against r²SCAN+rVV10": {"on_each_member's_sign": {"agree": 3, "disagree": 0}, "on_each_pair's_order": {"agree": 3, "disagree": 0}, "mean_difference": 15.0, "mean_absolute_difference_as_percent_of_the_mean_size": 4.3, "mean_absolute_difference_in_changes_between_members_as_percent_of_their_mean_size": 24.4}, "HSE06 against r²SCAN+rVV10": {"on_each_member's_sign": {"agree": 3, "disagree": 0}, "on_each_pair's_order": {"agree": 3, "disagree": 0}, "mean_difference": -35.5, "mean_absolute_difference_as_percent_of_the_mean_size": 9.7, "mean_absolute_difference_in_changes_between_members_as_percent_of_their_mean_size": 25.0}}}, {"quantity": "the barrier to one step of the whole wall, in mJ/m²", "methods_and_checks": ["Plane-wave PAW DFT at 0 K in the DFT code. r²SCAN+rVV10, r²SCAN and PBEsol each have their own structures, and the LDA and HSE06 are single points on the first's, scaled to their own lattices. These barriers are for a periodic cell, and none has been checked against a measurement. In AlN eight defects' effects on one changed by 100% of their mean size, on average, in a cell of twice the area."], "members": [{"member": "HfO₂", "note": "Only the band's two ends follow the named route, as on the way its dipole runs back by up to 33% of the step's in at least one functional. So the barrier is that of carrying a row of oxygens by 2.0 Å, and isn't what limits the wall, which steps far more easily by its other route.", "r²SCAN+rVV10": 578.5, "r²SCAN": 572.1, "PBEsol": 543.8, "LDA": 559.4, "HSE06": 555.7}, {"member": "Hf₀.₅Zr₀.₅O₂ (ordered, in planes that alternate along c)", "note": "Only the band's two ends follow the named route, as on the way its dipole runs back by up to 31% of the step's in at least one functional. So the barrier is that of carrying a row of oxygens by 2.1 Å, and isn't what limits the wall, which steps far more easily by its other route.", "r²SCAN+rVV10": 547.0, "r²SCAN": 542.2, "PBEsol": 511.6, "LDA": 524.6, "HSE06": 526.5}, {"member": "ZrO₂", "note": "PET-MAD put a barred structure 13 mJ/m² (4%) below this form, so the wall may be only metastable. Only the band's two ends follow the named route, as on the way its dipole runs back by up to 83% of the step's in at least one functional. So the barrier is that of carrying a row of oxygens by 2.2 Å, and isn't what limits the wall, which steps far more easily by its other route.", "r²SCAN+rVV10": 468.9, "r²SCAN": 490.0, "PBEsol": 435.2, "LDA": 412.0, "HSE06": 485.9}], "agreement": {"margin": 2.0, "all methods": {"on_each_member's_sign": {"agree": 3, "disagree": 0}, "on_each_pair's_order": {"agree": 3, "disagree": 0}}, "r²SCAN against r²SCAN+rVV10": {"on_each_member's_sign": {"agree": 3, "disagree": 0}, "on_each_pair's_order": {"agree": 3, "disagree": 0}, "mean_difference": 3.3, "mean_absolute_difference_as_percent_of_the_mean_size": 2.0, "mean_absolute_difference_in_changes_between_members_as_percent_of_their_mean_size": 25.1}, "PBEsol against r²SCAN+rVV10": {"on_each_member's_sign": {"agree": 3, "disagree": 0}, "on_each_pair's_order": {"agree": 3, "disagree": 0}, "mean_difference": -34.6, "mean_absolute_difference_as_percent_of_the_mean_size": 6.5, "mean_absolute_difference_in_changes_between_members_as_percent_of_their_mean_size": 1.6}, "LDA against r²SCAN+rVV10": {"on_each_member's_sign": {"agree": 3, "disagree": 0}, "on_each_pair's_order": {"agree": 3, "disagree": 0}, "mean_difference": -32.8, "mean_absolute_difference_as_percent_of_the_mean_size": 6.2, "mean_absolute_difference_in_changes_between_members_as_percent_of_their_mean_size": 34.5}, "HSE06 against r²SCAN+rVV10": {"on_each_member's_sign": {"agree": 3, "disagree": 0}, "on_each_pair's_order": {"agree": 3, "disagree": 0}, "mean_difference": -8.77, "mean_absolute_difference_as_percent_of_the_mean_size": 3.8, "mean_absolute_difference_in_changes_between_members_as_percent_of_their_mean_size": 36.3}}}]}